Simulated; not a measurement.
{"reaction": "SiCl(CH3)3 + GeH4 → SiH(CH3)3 + GeH3Cl", "what": "Exchange of ligands in the gas: Cl on Si changes places with H on the Ge of GeH4.", "about": "One reaction of two uncharged molecules in the gas. The first is a precursor for atomic layer or chemical vapour deposition, a fragment of one or the product of its earlier exchanges, and the other a co-reactant, etchant, by-product or radical that it may meet. Such reactions run where doses overlap, and are only analogues of those on a surface. The reaction was listed by rule, so the same pair may react faster in another way, and its molecules may never have been made. Each is taken as a monomer, though some, such as BH3 and many of Al's, dimerise. Formulas show which atoms are joined, and no multiple bonds.", "method": {"program": "PySCF 2.15.1, in Gaussian basis sets with density fitting. Elements beyond Kr have scalar-relativistic core potentials, and lighter ones no relativity.", "search": "The learned potential OrbMol-v2 searched each molecule's shapes, conformers and spins. It sought the path from random guesses with the bonds half made, and by drawing the free molecules together, and followed each saddle down on both sides. Isomers of one complex are taken to interconvert freely.", "structures": "The lowest few forms of each molecule and the lowest path's saddles were relaxed in ωB97X-D3(BJ), in def2-TZVP with def2-SVP on C and H. So were that path's intermediates, and the reactants' complex and the deepest one where the potential binds them by over 34 kJ/mol, in one whole spin. That functional also gave the harmonic vibrations (by finite differences), the dipoles, the Mayer bond orders and the Hirshfeld charges, whose free atoms are spherical, spin-restricted Hartree–Fock ones.", "energies": "Single points on those structures in def2-TZVPD, with no counterpoise correction. ωB97M-V is the main method, and each molecule has the spin that is lowest in it. Open shells are unrestricted, and so is a singlet saddle, pair's complex or molecule with a partly filled d shell, where ωB97X-D3(BJ) finds that lower. Those states were tested for stability only in that functional, from which the others start. The d⁰ molecules of Cr, Ru and Os were tested too, unless a doubt says otherwise, but are taken as open shells only where all four functionals prefer that by 8 kJ/mol or more, since exact exchange favours it. Other singlet molecules are restricted and untested. r²SCAN has no exact exchange, and usually puts barriers too low. Spin–orbit coupling is left out, but for the levels of free O, OH and halogen atoms, which are from separate first-order PBE0 runs in our DFT code.", "CCSD(T)": "On restricted Hartree–Fock orbitals with a frozen core, in def2-TZVPP, plus MP2's change on going to def2-QZVPP. It isn't extrapolated to a complete basis. Transition metals' outer s and p shells, and the d shells of Ga to Br and In to I, are correlated in these valence bases with no counterpoise correction, which overbinds their saddles and complexes (by up to 26 kJ/mol, or 39%, in a few tests in MP2).", "thermal_terms": "Ideal gases at 1 bar, of rigid rotors with unscaled harmonic vibrations, each in one conformer. The entropy of modes under about 100 cm⁻¹ is damped by Grimme's formula. All the methods share these terms.", "rates": "Transition-state theory from the free reactants over each saddle, with Eckart's tunnelling. That is in series with their meeting, as hard spheres 5 Å across, and with the products' parting, by detailed balance with such a meeting (or for a single product, with its falling apart at kT/h). They're forward rates, in the limit of high pressure, with any complex in a steady state. An error of 10 kJ/mol changes one eightfold at 300 °C. The shared entropies' error can be tenfold too, and isn't in the spread."}, "known_errors": ["Against measurements on small molecules, ωB97M-V missed three of our five marks. Its reaction enthalpies are off by 7 kJ/mol on average (8%) in 27 cases with no transition metal, which passed, and by 20 (24%) in 14 with one, which missed. Its 16 rates of abstraction are off threefold on average, which passed. Its 12 other rates are off twentyfold, and their changes between like cases by 106%, which missed. The worst are its only two of transition metals: Ti(NMe2)4 with NH3 is ten million times too slow, for no known reason, and Fe(CO)4 with H2, which changes spin, 20,000 times too fast. Its 20 activation energies are off by 7 kJ/mol (42%), which missed. In that order CCSD(T), which lacks that Ti case, is off by 6%, 16%, elevenfold, eightfold and 21%. Four more cases have no calculated rate. Nearly all the rates are of silanes and germanes, and none is of Mo, W, Ru, Rh or Ir, nor of an exchange between centres, a silylation, an addition to an oxo or a transfer of O.", "In 47 random cases with a rate, most of them small, a separate search from other random starts gave one over ten times higher in 1 (2%), by 300,000 times, and over ten times lower in 2.", "DFT refines only the potential's lowest saddle for a stage, unless that fails. "], "molecules": {"SiCl(CH3)3": {"spin": "singlet", "reacting_bonds": ["Si–Cl 2.08 Å, order 1.09"], "charges_e": ["Si +0.39"], "dipole_D": 2.32, "symmetry_number": 3}, "GeH4": {"spin": "singlet", "reacting_bonds": ["Ge–H 1.53 Å, order 0.96"], "charges_e": ["Ge +0.24"], "dipole_D": 0.0, "symmetry_number": 12}, "SiH(CH3)3": {"spin": "singlet", "reacting_bonds": ["Si–H 1.49 Å, order 0.94"], "charges_e": ["Si +0.36"], "dipole_D": 0.64, "symmetry_number": 3}, "GeH3Cl": {"spin": "singlet", "reacting_bonds": ["Ge–Cl 2.15 Å, order 1.01"], "charges_e": ["Ge +0.33"], "dipole_D": 2.04, "symmetry_number": 3}}, "reaction_enthalpy_at_298_K_kJ_mol": {"ωB97M-V": 50.4, "PW6B95-D3(BJ)": 47.0, "PBE0-D3(BJ)": 48.8, "r²SCAN-D4": 51.1, "CCSD(T)": 49.5, "range": "4.1 kJ/mol, 8% of their mean size", "signs": "agree"}, "of_which_zero_point_kJ_mol": 3.4, "reaction_entropy_at_298_K_J_mol_K": 15.6, "ωB97M-V_reaction_free_energy_at_1_bar_kJ_mol": {"100 °C": 44.5, "200 °C": 43.0, "300 °C": 41.5, "400 °C": 40.0}, "paths": [{"whole_spin": "singlet", "tries": 128, "path": "The lowest found. A lower one may exist.", "stages": [{"saddle_between": "the reactants' complex and the products' complex, by descents on the potential, whose saddle is like this one", "imaginary_mode_cm-1": "197i", "enthalpy_over_the_free_reactants_at_298_K_kJ_mol": {"ωB97M-V": 208.8, "PW6B95-D3(BJ)": 199.9, "PBE0-D3(BJ)": 199.2, "r²SCAN-D4": 202.2, "CCSD(T)": 217.2, "range": "18.0 kJ/mol, 9% of their mean size", "signs": "agree"}, "of_which_zero_point_kJ_mol": 6.3, "entropy_at_298_K_J_mol_K": -135.9, "parting": ["Si–Cl 2.68 Å, order 0.38", "Ge–H 1.65 Å, order 0.48"], "forming": ["Si–H 1.64 Å, order 0.44", "Ge–Cl 2.63 Å, order 0.41"], "other_bonds_between_the_two": ["Si–Ge 3.02 Å, order 0.18"], "charge_on_the_first_reactants_atoms_e": -0.12, "structure_Å": "C 0.00 0.00 0.00; H 0.76 0.40 0.70; H -0.84 0.70 -0.09; H 0.47 -0.09 -0.99; Si -0.58 -1.66 0.61; C 0.92 -2.47 1.41; H 1.22 -1.89 2.30; H 0.70 -3.50 1.75; H 1.78 -2.51 0.73; C -2.00 -1.82 1.79; H -1.62 -1.81 2.83; H -2.52 -2.78 1.62; H -2.73 -1.02 1.64; Cl -2.50 -1.37 -1.24; Ge -0.63 -3.00 -2.10; H -1.81 -3.82 -2.60; H -0.54 -2.90 -0.46; H 0.59 -3.98 -2.02; H -0.14 -1.78 -2.86"}]}], "rates": {"°C": [100, 200, 300, 400], "log10_rate_constant_cm3_per_molecule_and_s": {"ωB97M-V": [-42.8, -36.5, -32.3, -29.4], "PW6B95-D3(BJ)": [-41.5, -35.5, -31.5, -28.7], "PBE0-D3(BJ)": [-41.4, -35.4, -31.5, -28.7], "r²SCAN-D4": [-41.9, -35.7, -31.7, -28.9], "CCSD(T)": [-44.0, -37.4, -33.1, -30.0], "range": [2.6, 2.0, 1.6, 1.3]}, "ωB97M-V_log10_chance_per_collision": [-33.3, -27.0, -22.9, -20.0], "ωB97M-V_limited_at_300_°C_by": "a saddle", "ωB97M-V_tunnelling_factor_at_the_highest_saddle": [1.0, 1.0, 1.0, 1.0]}, "run_times": ["search over shapes, conformers and spins, with the learned potential OrbMol-v2, 4 runs (5 to 14 atoms): 10 to 29 s each on 4 vCPUs (AMD EPYC, Intel Xeon).", "ωB97X-D3(BJ) relaxations and vibrations, and single points in four functionals, in PySCF (14 atoms): 279 s on 8 vCPUs (Intel Xeon).", "ωB97X-D3(BJ) relaxations and vibrations, and single points in four functionals, in PySCF, 3 runs (5 to 14 atoms): 24 to 213 s each on 4 vCPUs (AMD EPYC).", "search for a reaction's path, with the learned potential OrbMol-v2, 2 runs (19 atoms): 522 to 569 s each on 16 vCPUs (AMD EPYC).", "ωB97X-D3(BJ) saddle search and vibrations, and single points in four functionals, in PySCF (19 atoms): 958 s on 8 vCPUs (AMD EPYC).", "CCSD(T) in a triple-zeta basis, and MP2 in that and a quadruple-zeta one, in PySCF (19 atoms): 2,152 s on 32 vCPUs (AMD EPYC).", "CCSD(T) in a triple-zeta basis, and MP2 in that and a quadruple-zeta one, in PySCF (14 atoms): 504 s on 16 vCPUs (AMD EPYC).", "CCSD(T) in a triple-zeta basis, and MP2 in that and a quadruple-zeta one, in PySCF, 2 runs (5 atoms): 41 to 44 s each on 4 vCPUs (AMD EPYC).", "CCSD(T) in a triple-zeta basis, and MP2 in that and a quadruple-zeta one, in PySCF (14 atoms): 525 s on 8 vCPUs (Intel Xeon)."]}